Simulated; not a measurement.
{"formula": "MgNi4Si6", "space_group": "I-42m", "property": "Bader charges", "method": {"name": "r²SCAN, with Bader's analysis of the density", "program": "our DFT code", "known_error": "In our tests on over 100 crystals, our DFT code's and VASP's mean charges of an element differed by 0.01 e in the median, and by about 0.3 e at most, in perchlorates, where our DFT code's match a calculation with all the electrons."}, "notes": ["Sites are numbered by element in the order of the structure's list, and are given only where an element's atoms differ by 0.05 e or more.", "A Bader charge is not an oxidation state: in a salt it's usually smaller, and in an alloy it also counts how the atoms share the space.", "Our own script averages the atoms' charges, and gives any maximum of the density on a bond between two like atoms of a non-metal or metalloid to those atoms.", "Electrons between the atoms, as in an electride, count as an atom's unless the density has a maximum there."], "structure": {"cell": {"a": 5.999, "c": 8.314}, "sites": [["Mg", "2a", 0, 0, 0], ["Ni", "8i", 0.194, 0.194, 0.4243], ["Si", "4c", 0, 0.5, 0], ["Si", "8i", 0.1509, 0.1509, 0.7063]], "relaxed_in": "r²SCAN", "starting_structure": "a guess, made by putting other elements into a known structure and scaling its cell"}, "values": {"mean_charges_e": {"Mg": 1.63, "Ni": -0.84, "Si": 0.29}, "charges_of_unlike_sites_e": {"Si1": 0.42, "Si2": 0.23}, "mean_basin_volumes_Å3": {"Mg": 5.5, "Ni": 13.8, "Si": 14.8}}, "ground_state": {"method": "r²SCAN", "program": "our DFT code", "energy_above_hull_meV_per_atom": 154, "magnetic_order": "none"}, "run_times": {"this_property": ["Our DFT code, r²SCAN single point with Bader charges (11 atoms, 600 k-points): 30 s on 4 vCPUs (AMD EPYC)."]}}